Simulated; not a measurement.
{"series": "Thermal ALD on RuAl(110) from RuCp2", "what_changes": "the co-reactant", "about": "These values are gathered from the members' own records, and the series may have further members that aren't given here. A pair of members is compared in the methods that have both. The methods disagree on it if two put it in opposite orders, each by more than any stated margin, and it's otherwise too close to tell if one is within that margin. Signs are counted likewise. A percentage is null where the mean size is within the margin. Agreement between methods doesn't show that they're right.", "quantities": [{"quantity": "the lowest temperature at which the film grows, limited or not, in K", "methods_and_checks": ["Our own mean-field simulations of thermal ALD on one face of the film, every 25 °C from 50 to 650 °C, with rate constants from plane-wave DFT: rev-vdW-DF2's structures and vibrations, and each functional's single points. Doses are 10 Pa of the precursor for 2 s and 100 Pa of each co-reactant for 10 s. optB88-vdW is close kin to rev-vdW-DF2, and RPBE has no dispersion, which can give a molecule a false barrier to landing. The model has only the film's own surface and buries free carbon only where a quantity says so, so it can miss the decomposition that ends a real window. It assumes that by-products never return, so that an uphill cycle can run, that a dose of Si or B limits itself, and that just one layer of a compound film can react in a cycle, and mixes freely. It also assumes that H and a co-reactant's own species don't crowd the precursor's, though in DFT's layers they do. Many windows rest on that, so a note gives rev-vdW-DF2's value with shared crowding where it differs. Each cycle has its own list of steps, whose choice can change a carbon-bearing precursor's growth hundreds of times, and decide whether there is any. A full layer can jam, since a step's products need their whole size in it, which can give a false lack of growth. Growth can be very sensitive to those sizes: making one residue 7% smaller cut one cycle's a hundredfold, and giving fragments that differ only in H their own sizes, in place of one, moved some onsets by over 200 K, in several functionals alike. Growth counts as the film's where it's near its composition, the precursor doesn't go on depositing with its residues, and no one foreign solid stays favoured, with over one atom a nm² of its foreign elements on the face, through all the doses (in unlimited growth, the precursor's) of the last cycle, or of most of the last ones where they swing. One usually is after some dose, so a real film may be impure. Growth doesn't count as self-limited where a longer dose of the precursor, or of a co-reactant with Al or Zn, was found to raise the deposit steeply, to several layers. All four functionals put every checked deposition from a halide, a carbonyl or RuO4 too far uphill, by about half of its enthalpy's mean size, so a lack of growth, or etching, may be false even where they agree. This model missed our pass mark against published processes (70% of each outcome right, and temperatures within 50 K, better than guessing their median and 75% in order). So did an earlier version, whose cases guided its changes. It ran at its own doses, on flat faces, and is fitted to no case, but wasn't built blind to any. Growth counted, self-limited or not, at any temperature that the paper tried, unless one foreign solid stayed favoured. The figures are rev-vdW-DF2's. Its new cases are too few for a pass. Of 6 processes that grew the metal, it grew it in 3, but all of those are just old cases with one more dose. In 6 that grew an oxide or a nitride, it grew no metal, but nothing else either. For 7 precursors, its temperatures of decomposition were a mean 219 K from the published ones (42% of the absolute temperature; +162 K with its sign), or 120 K (23%; +40 K) if their carbon can become graphite, against 85 K for guessing their median. Many of the published ones are only upper bounds, and one is disputed. On the old cases, which are no test of the changes, it grew the metal in 19 of the 24 that did (RPBE in 4, and rev-vdW-DF2 in 2 if every adsorbate crowds every other), and wrongly in 3 of the 11 that didn't. It was off by 78 K (16%; +58 K) in 18 lowest reported temperatures of growth, against 47 K for guessing, and by 267 K (50%; +255 K) in 8 of decomposition, or 126 K (24%; +37 K) with graphite, against 86 K. Temperatures outside 50 to 650 °C count as those ends, and without graphite 9 of the 15 precursors didn't decompose below 650 °C. Most of the processes that grew the metal burn the ligands of Ru, Rh or Ir, and none confirms the model's growth from a chloride, or of a silicide or an aluminide. The model also missed our pass mark on published processes for Co, Cu, Ni, Pt, W and four nitrides, with no silicide or aluminide among them. They were listed beforehand, but the model was then changed after runs on closely related cycles, and a few weren't calculated. In rev-vdW-DF2 it grew the metal in 13 of 15 that did (7 if every adsorbate crowds every other, and 4 in RPBE), though two of those were only a Cu precursor's own decomposition. The count stayed at 13 until more of nitrogen's steps were added, which made it 14, but that came after these results had been seen, so the gain is no test. It grew the metal in just 2 of 12 more that had been set aside as poorer tests. It grew a conducting nitride in 2 of 10 that did, and only from 450 °C. Of 28 that gave an oxide, another nitride or nothing, it wrongly grew the conductor in 11 (4 with that crowding), and nothing in 14. With O₂ or O₃ as the only co-reactant, all 12 processes of Co, Cu, Ni and W really gave oxides, but it gave the metal in 7. It was off by a mean 122 K (23% of the absolute temperature; +89 K with its sign) in 11 lowest reported temperatures of growth, most of all on the nitrides, against 79 K for guessing their median. In 11 temperatures of decomposition, many only bounds and none on Cu or Ni, it was off by 264 K (51%; +264 K), or 135 K (26%; +84 K) with graphite, against 66 K. Those figures count as 650 °C the 2 that didn't grow below that, and the 7 that didn't decompose (1 with graphite)."], "members": [{"member": "Al(C2H5)3", "note": "None up to 923 K in rev-vdW-DF2, r²SCAN+rVV10, optB88-vdW and RPBE. The precursor's carbon has no sink in the model's main runs, so any that stays shuts the face, and limits the growth by assumption. A lack of deposition by the precursor alone, or a window's upper end, is therefore no sign that it's stable. In the other limit, if its carbon can also become graphite with no barrier, which may be too easy, the precursor alone first goes on depositing at 250 °C in rev-vdW-DF2. Only bare C atoms and chains become graphite, so any other fragments can jam the face, and delay that by over 100 K."}, {"member": "Al(CH3)2Cl and then H2", "note": "None up to 923 K in optB88-vdW and RPBE. With shared crowding, none. At 400 °C rev-vdW-DF2 favours solid C after RuCp2, by 0.95 eV an atom; and C after Al(CH3)2Cl, by 1.70 eV an atom. The model keeps such atoms on top, for another dose to remove, so a real film may be less pure, or that solid. The precursor's carbon has no sink in the model's main runs, so any that stays shuts the face, and limits the growth by assumption. A lack of deposition by the precursor alone, or a window's upper end, is therefore no sign that it's stable. In the other limit, if its carbon can also become graphite with no barrier, which may be too easy, the precursor alone first goes on depositing at 250 °C in rev-vdW-DF2. Only bare C atoms and chains become graphite, so any other fragments can jam the face, and delay that by over 100 K. In rev-vdW-DF2 at 400 °C more of the metal goes into Ru2Al3 than into RuAl. It counts as the film because the whole deposit is within 9 at.% of its composition. In rev-vdW-DF2 at 300 to 400 °C a dose converts or removes nearly all of the main solid in the one layer within reach, so with a deeper reach it might go on.", "rev-vdW-DF2": 673.0, "r²SCAN+rVV10": 598.0}, {"member": "Al(CH3)3", "note": "None up to 923 K in rev-vdW-DF2, r²SCAN+rVV10, optB88-vdW and RPBE. The precursor's carbon has no sink in the model's main runs, so any that stays shuts the face, and limits the growth by assumption. A lack of deposition by the precursor alone, or a window's upper end, is therefore no sign that it's stable. In the other limit, if its carbon can also become graphite with no barrier, which may be too easy, the precursor alone first goes on depositing at 250 °C in rev-vdW-DF2. Only bare C atoms and chains become graphite, so any other fragments can jam the face, and delay that by over 100 K."}, {"member": "Al(CH3)3 and then H2", "note": "None up to 923 K in optB88-vdW and RPBE. With shared crowding, none. The cycles already deposit from 698 K in optB88-vdW (solid C), and only the favouring of that solid keeps this from counting. How much of it would form wasn't calculated. At 375 °C rev-vdW-DF2 favours solid C after RuCp2, by 1.04 eV an atom; and C after Al(CH3)3, by 1.68 eV an atom. The model keeps such atoms on top, for another dose to remove, so a real film may be less pure, or that solid. The precursor's carbon has no sink in the model's main runs, so any that stays shuts the face, and limits the growth by assumption. A lack of deposition by the precursor alone, or a window's upper end, is therefore no sign that it's stable. In the other limit, if its carbon can also become graphite with no barrier, which may be too easy, the precursor alone first goes on depositing at 250 °C in rev-vdW-DF2. Only bare C atoms and chains become graphite, so any other fragments can jam the face, and delay that by over 100 K.", "rev-vdW-DF2": 598.0, "r²SCAN+rVV10": 723.0}, {"member": "Al(CH3CH(CH2)CH3)3", "note": "None up to 923 K in rev-vdW-DF2, r²SCAN+rVV10, optB88-vdW and RPBE. The precursor's carbon has no sink in the model's main runs, so any that stays shuts the face, and limits the growth by assumption. A lack of deposition by the precursor alone, or a window's upper end, is therefore no sign that it's stable. In the other limit, if its carbon can also become graphite with no barrier, which may be too easy, the precursor alone first goes on depositing at 250 °C in rev-vdW-DF2. Only bare C atoms and chains become graphite, so any other fragments can jam the face, and delay that by over 100 K."}, {"member": "Al(N(CH3)2)3 and then H2", "note": "None up to 923 K in optB88-vdW and RPBE. With shared crowding, none. The cycles already deposit from 798 K in r²SCAN+rVV10 (solid AlN) and 798 K in optB88-vdW (solid C), and only the favouring of that solid keeps this from counting. How much of it would form wasn't calculated. The precursor's carbon has no sink in the model's main runs, so any that stays shuts the face, and limits the growth by assumption. A lack of deposition by the precursor alone, or a window's upper end, is therefore no sign that it's stable. In the other limit, if its carbon can also become graphite with no barrier, which may be too easy, the precursor alone first goes on depositing at 250 °C in rev-vdW-DF2. Only bare C atoms and chains become graphite, so any other fragments can jam the face, and delay that by over 100 K. At 275 °C in rev-vdW-DF2; 300 °C in optB88-vdW the cycles don't settle, but swing, and their mean is given. Such swings need the model's uniform layer, and may not be real.", "rev-vdW-DF2": 823.0, "r²SCAN+rVV10": 873.0}, {"member": "AlCl3 and then H2", "note": "None up to 923 K in optB88-vdW and RPBE. With shared crowding, none. The cycles already deposit from 698 K in optB88-vdW (solid C), and only the favouring of that solid keeps this from counting. How much of it would form wasn't calculated. The precursor's carbon has no sink in the model's main runs, so any that stays shuts the face, and limits the growth by assumption. A lack of deposition by the precursor alone, or a window's upper end, is therefore no sign that it's stable. In the other limit, if its carbon can also become graphite with no barrier, which may be too easy, the precursor alone first goes on depositing at 250 °C in rev-vdW-DF2. Only bare C atoms and chains become graphite, so any other fragments can jam the face, and delay that by over 100 K. At 300 °C in optB88-vdW the cycles don't settle, but swing, and their mean is given. Such swings need the model's uniform layer, and may not be real.", "rev-vdW-DF2": 698.0, "r²SCAN+rVV10": 773.0}, {"member": "AlH(CH3)2", "note": "None up to 923 K in rev-vdW-DF2, r²SCAN+rVV10, optB88-vdW and RPBE. The precursor's carbon has no sink in the model's main runs, so any that stays shuts the face, and limits the growth by assumption. A lack of deposition by the precursor alone, or a window's upper end, is therefore no sign that it's stable. In the other limit, if its carbon can also become graphite with no barrier, which may be too easy, the precursor alone first goes on depositing at 250 °C in rev-vdW-DF2. Only bare C atoms and chains become graphite, so any other fragments can jam the face, and delay that by over 100 K."}, {"member": "AlH3(N(CH3)3)", "note": "None up to 923 K in rev-vdW-DF2, r²SCAN+rVV10, optB88-vdW and RPBE. The precursor's carbon has no sink in the model's main runs, so any that stays shuts the face, and limits the growth by assumption. A lack of deposition by the precursor alone, or a window's upper end, is therefore no sign that it's stable. In the other limit, if its carbon can also become graphite with no barrier, which may be too easy, the precursor alone first goes on depositing at 250 °C in rev-vdW-DF2. Only bare C atoms and chains become graphite, so any other fragments can jam the face, and delay that by over 100 K."}], "agreement": {"margin": 25.0, "r²SCAN+rVV10 against rev-vdW-DF2": {"on_each_member's_sign": {"agree": 4, "disagree": 0}, "on_each_pair's_order": {"agree": 4, "disagree": 1, "too_close_to_tell": 1}, "mean_difference": 43.8, "mean_absolute_difference_as_percent_of_the_mean_size": 11.6, "mean_absolute_difference_in_changes_between_members_as_percent_of_their_mean_size": 89.3}}}, {"quantity": "the width of the film's window of self-limited growth up to 400 °C, in K (25 for each temperature in it)", "methods_and_checks": ["Our own mean-field simulations of thermal ALD on one face of the film, every 25 °C from 50 to 650 °C, with rate constants from plane-wave DFT: rev-vdW-DF2's structures and vibrations, and each functional's single points. Doses are 10 Pa of the precursor for 2 s and 100 Pa of each co-reactant for 10 s. optB88-vdW is close kin to rev-vdW-DF2, and RPBE has no dispersion, which can give a molecule a false barrier to landing. The model has only the film's own surface and buries free carbon only where a quantity says so, so it can miss the decomposition that ends a real window. It assumes that by-products never return, so that an uphill cycle can run, that a dose of Si or B limits itself, and that just one layer of a compound film can react in a cycle, and mixes freely. It also assumes that H and a co-reactant's own species don't crowd the precursor's, though in DFT's layers they do. Many windows rest on that, so a note gives rev-vdW-DF2's value with shared crowding where it differs. Each cycle has its own list of steps, whose choice can change a carbon-bearing precursor's growth hundreds of times, and decide whether there is any. A full layer can jam, since a step's products need their whole size in it, which can give a false lack of growth. Growth can be very sensitive to those sizes: making one residue 7% smaller cut one cycle's a hundredfold, and giving fragments that differ only in H their own sizes, in place of one, moved some onsets by over 200 K, in several functionals alike. Growth counts as the film's where it's near its composition, the precursor doesn't go on depositing with its residues, and no one foreign solid stays favoured, with over one atom a nm² of its foreign elements on the face, through all the doses (in unlimited growth, the precursor's) of the last cycle, or of most of the last ones where they swing. One usually is after some dose, so a real film may be impure. Growth doesn't count as self-limited where a longer dose of the precursor, or of a co-reactant with Al or Zn, was found to raise the deposit steeply, to several layers. All four functionals put every checked deposition from a halide, a carbonyl or RuO4 too far uphill, by about half of its enthalpy's mean size, so a lack of growth, or etching, may be false even where they agree. This model missed our pass mark against published processes (70% of each outcome right, and temperatures within 50 K, better than guessing their median and 75% in order). So did an earlier version, whose cases guided its changes. It ran at its own doses, on flat faces, and is fitted to no case, but wasn't built blind to any. Growth counted, self-limited or not, at any temperature that the paper tried, unless one foreign solid stayed favoured. The figures are rev-vdW-DF2's. Its new cases are too few for a pass. Of 6 processes that grew the metal, it grew it in 3, but all of those are just old cases with one more dose. In 6 that grew an oxide or a nitride, it grew no metal, but nothing else either. For 7 precursors, its temperatures of decomposition were a mean 219 K from the published ones (42% of the absolute temperature; +162 K with its sign), or 120 K (23%; +40 K) if their carbon can become graphite, against 85 K for guessing their median. Many of the published ones are only upper bounds, and one is disputed. On the old cases, which are no test of the changes, it grew the metal in 19 of the 24 that did (RPBE in 4, and rev-vdW-DF2 in 2 if every adsorbate crowds every other), and wrongly in 3 of the 11 that didn't. It was off by 78 K (16%; +58 K) in 18 lowest reported temperatures of growth, against 47 K for guessing, and by 267 K (50%; +255 K) in 8 of decomposition, or 126 K (24%; +37 K) with graphite, against 86 K. Temperatures outside 50 to 650 °C count as those ends, and without graphite 9 of the 15 precursors didn't decompose below 650 °C. Most of the processes that grew the metal burn the ligands of Ru, Rh or Ir, and none confirms the model's growth from a chloride, or of a silicide or an aluminide. The model also missed our pass mark on published processes for Co, Cu, Ni, Pt, W and four nitrides, with no silicide or aluminide among them. They were listed beforehand, but the model was then changed after runs on closely related cycles, and a few weren't calculated. In rev-vdW-DF2 it grew the metal in 13 of 15 that did (7 if every adsorbate crowds every other, and 4 in RPBE), though two of those were only a Cu precursor's own decomposition. The count stayed at 13 until more of nitrogen's steps were added, which made it 14, but that came after these results had been seen, so the gain is no test. It grew the metal in just 2 of 12 more that had been set aside as poorer tests. It grew a conducting nitride in 2 of 10 that did, and only from 450 °C. Of 28 that gave an oxide, another nitride or nothing, it wrongly grew the conductor in 11 (4 with that crowding), and nothing in 14. With O₂ or O₃ as the only co-reactant, all 12 processes of Co, Cu, Ni and W really gave oxides, but it gave the metal in 7. It was off by a mean 122 K (23% of the absolute temperature; +89 K with its sign) in 11 lowest reported temperatures of growth, most of all on the nitrides, against 79 K for guessing their median. In 11 temperatures of decomposition, many only bounds and none on Cu or Ni, it was off by 264 K (51%; +264 K), or 135 K (26%; +84 K) with graphite, against 66 K. Those figures count as 650 °C the 2 that didn't grow below that, and the 7 that didn't decompose (1 with graphite)."], "members": [{"member": "Al(C2H5)3", "note": "The precursor's carbon has no sink in the model's main runs, so any that stays shuts the face, and limits the growth by assumption. A lack of deposition by the precursor alone, or a window's upper end, is therefore no sign that it's stable. In the other limit, if its carbon can also become graphite with no barrier, which may be too easy, the precursor alone first goes on depositing at 250 °C in rev-vdW-DF2. Only bare C atoms and chains become graphite, so any other fragments can jam the face, and delay that by over 100 K.", "rev-vdW-DF2": 0.0, "r²SCAN+rVV10": 0.0, "optB88-vdW": 0.0, "RPBE": 0.0}, {"member": "Al(CH3)2Cl and then H2", "note": "With shared crowding, 0 K. The precursor's own deposition leaves 0 K of rev-vdW-DF2's window if its carbon can also become graphite with no barrier. At 400 °C rev-vdW-DF2 favours solid C after RuCp2, by 0.95 eV an atom; and C after Al(CH3)2Cl, by 1.70 eV an atom. The model keeps such atoms on top, for another dose to remove, so a real film may be less pure, or that solid. The precursor's carbon has no sink in the model's main runs, so any that stays shuts the face, and limits the growth by assumption. A lack of deposition by the precursor alone, or a window's upper end, is therefore no sign that it's stable. In the other limit, if its carbon can also become graphite with no barrier, which may be too easy, the precursor alone first goes on depositing at 250 °C in rev-vdW-DF2. Only bare C atoms and chains become graphite, so any other fragments can jam the face, and delay that by over 100 K. In rev-vdW-DF2 at 400 °C more of the metal goes into Ru2Al3 than into RuAl. It counts as the film because the whole deposit is within 9 at.% of its composition. In rev-vdW-DF2 at 300 to 400 °C a dose converts or removes nearly all of the main solid in the one layer within reach, so with a deeper reach it might go on.", "rev-vdW-DF2": 25.0, "r²SCAN+rVV10": 100.0, "optB88-vdW": 0.0, "RPBE": 0.0}, {"member": "Al(CH3)3", "note": "The precursor's carbon has no sink in the model's main runs, so any that stays shuts the face, and limits the growth by assumption. A lack of deposition by the precursor alone, or a window's upper end, is therefore no sign that it's stable. In the other limit, if its carbon can also become graphite with no barrier, which may be too easy, the precursor alone first goes on depositing at 250 °C in rev-vdW-DF2. Only bare C atoms and chains become graphite, so any other fragments can jam the face, and delay that by over 100 K.", "rev-vdW-DF2": 0.0, "r²SCAN+rVV10": 0.0, "optB88-vdW": 0.0, "RPBE": 0.0}, {"member": "Al(CH3)3 and then H2", "note": "With shared crowding, 0 K. The precursor's own deposition leaves 0 K of rev-vdW-DF2's window if its carbon can also become graphite with no barrier. At 375 °C rev-vdW-DF2 favours solid C after RuCp2, by 1.04 eV an atom; and C after Al(CH3)3, by 1.68 eV an atom. The model keeps such atoms on top, for another dose to remove, so a real film may be less pure, or that solid. The precursor's carbon has no sink in the model's main runs, so any that stays shuts the face, and limits the growth by assumption. A lack of deposition by the precursor alone, or a window's upper end, is therefore no sign that it's stable. In the other limit, if its carbon can also become graphite with no barrier, which may be too easy, the precursor alone first goes on depositing at 250 °C in rev-vdW-DF2. Only bare C atoms and chains become graphite, so any other fragments can jam the face, and delay that by over 100 K.", "rev-vdW-DF2": 100.0, "r²SCAN+rVV10": 0.0, "optB88-vdW": 0.0, "RPBE": 0.0}, {"member": "Al(CH3CH(CH2)CH3)3", "note": "The precursor's carbon has no sink in the model's main runs, so any that stays shuts the face, and limits the growth by assumption. A lack of deposition by the precursor alone, or a window's upper end, is therefore no sign that it's stable. In the other limit, if its carbon can also become graphite with no barrier, which may be too easy, the precursor alone first goes on depositing at 250 °C in rev-vdW-DF2. Only bare C atoms and chains become graphite, so any other fragments can jam the face, and delay that by over 100 K.", "rev-vdW-DF2": 0.0, "r²SCAN+rVV10": 0.0, "optB88-vdW": 0.0, "RPBE": 0.0}, {"member": "Al(N(CH3)2)3 and then H2", "note": "The precursor's carbon has no sink in the model's main runs, so any that stays shuts the face, and limits the growth by assumption. A lack of deposition by the precursor alone, or a window's upper end, is therefore no sign that it's stable. In the other limit, if its carbon can also become graphite with no barrier, which may be too easy, the precursor alone first goes on depositing at 250 °C in rev-vdW-DF2. Only bare C atoms and chains become graphite, so any other fragments can jam the face, and delay that by over 100 K. At 275 °C in rev-vdW-DF2; 300 °C in optB88-vdW the cycles don't settle, but swing, and their mean is given. Such swings need the model's uniform layer, and may not be real.", "rev-vdW-DF2": 0.0, "r²SCAN+rVV10": 0.0, "optB88-vdW": 0.0, "RPBE": 0.0}, {"member": "AlCl3 and then H2", "note": "The precursor's carbon has no sink in the model's main runs, so any that stays shuts the face, and limits the growth by assumption. A lack of deposition by the precursor alone, or a window's upper end, is therefore no sign that it's stable. In the other limit, if its carbon can also become graphite with no barrier, which may be too easy, the precursor alone first goes on depositing at 250 °C in rev-vdW-DF2. Only bare C atoms and chains become graphite, so any other fragments can jam the face, and delay that by over 100 K. At 300 °C in optB88-vdW the cycles don't settle, but swing, and their mean is given. Such swings need the model's uniform layer, and may not be real.", "rev-vdW-DF2": 0.0, "r²SCAN+rVV10": 0.0, "optB88-vdW": 0.0, "RPBE": 0.0}, {"member": "AlH(CH3)2", "note": "The precursor's carbon has no sink in the model's main runs, so any that stays shuts the face, and limits the growth by assumption. A lack of deposition by the precursor alone, or a window's upper end, is therefore no sign that it's stable. In the other limit, if its carbon can also become graphite with no barrier, which may be too easy, the precursor alone first goes on depositing at 250 °C in rev-vdW-DF2. Only bare C atoms and chains become graphite, so any other fragments can jam the face, and delay that by over 100 K.", "rev-vdW-DF2": 0.0, "r²SCAN+rVV10": 0.0, "optB88-vdW": 0.0, "RPBE": 0.0}, {"member": "AlH3(N(CH3)3)", "note": "The precursor's carbon has no sink in the model's main runs, so any that stays shuts the face, and limits the growth by assumption. A lack of deposition by the precursor alone, or a window's upper end, is therefore no sign that it's stable. In the other limit, if its carbon can also become graphite with no barrier, which may be too easy, the precursor alone first goes on depositing at 250 °C in rev-vdW-DF2. Only bare C atoms and chains become graphite, so any other fragments can jam the face, and delay that by over 100 K.", "rev-vdW-DF2": 0.0, "r²SCAN+rVV10": 0.0, "optB88-vdW": 0.0, "RPBE": 0.0}], "agreement": {"margin": 25.0, "all methods but RPBE": {"on_each_member's_sign": {"agree": 0, "disagree": 0, "too_close_to_tell": 9}, "on_each_pair's_order": {"agree": 0, "disagree": 1, "too_close_to_tell": 35}}, "all methods": {"on_each_member's_sign": {"agree": 0, "disagree": 0, "too_close_to_tell": 9}, "on_each_pair's_order": {"agree": 0, "disagree": 1, "too_close_to_tell": 35}}, "r²SCAN+rVV10 against rev-vdW-DF2": {"on_each_member's_sign": {"agree": 0, "disagree": 0, "too_close_to_tell": 9}, "on_each_pair's_order": {"agree": 0, "disagree": 1, "too_close_to_tell": 35}, "mean_difference": -2.78, "mean_absolute_difference_as_percent_of_the_mean_size": null, "mean_absolute_difference_in_changes_between_members_as_percent_of_their_mean_size": 147.4}, "optB88-vdW against rev-vdW-DF2": {"on_each_member's_sign": {"agree": 0, "disagree": 0, "too_close_to_tell": 9}, "on_each_pair's_order": {"agree": 0, "disagree": 0, "too_close_to_tell": 36}, "mean_difference": -13.9, "mean_absolute_difference_as_percent_of_the_mean_size": null, "mean_absolute_difference_in_changes_between_members_as_percent_of_their_mean_size": 100.0}, "RPBE against rev-vdW-DF2": {"on_each_member's_sign": {"agree": 0, "disagree": 0, "too_close_to_tell": 9}, "on_each_pair's_order": {"agree": 0, "disagree": 0, "too_close_to_tell": 36}, "mean_difference": -13.9, "mean_absolute_difference_as_percent_of_the_mean_size": null, "mean_absolute_difference_in_changes_between_members_as_percent_of_their_mean_size": 100.0}}}]}